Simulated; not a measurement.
{"film": "amorphous In–Ga oxide (In:Ga = 1:1)", "defect": "an added N₂ molecule", "series": "N₂ molecules in amorphous In–Ga oxide (In:Ga = 1:1), from site to site", "method": "Plane-wave PAW DFT in our DFT code, at the one k-point (¼, ¼, ¼) and at the film's own fixed lattice. r²SCAN found the structures, with the middle of a smooth cutoff at 330 eV in the searches and then at 540 eV. HSE06, DD-PBE0 and HISS are single points at those structures, at 510 eV. DD-PBE0 has 1/ε∞ = 0.275 of exact exchange, by the film's calculated ε∞, and HISS is a double range-separated hybrid. An even number of electrons was relaxed without spin, and then tested for a lower magnetic state in r²SCAN, but not in the hybrids. \"HSE06, relaxed\" is no single point, but has each structure converged again in HSE06. At each charge DFT relaxed starting structures about the site. Where a first round of those gave a form of the wanted sort, with an even number of electrons, a learned potential proposed more. The lowest form of that sort was taken, which needn't be the lowest in the cell. Where hops were searched, it then settled, step by step, into any lower minimum that it reaches with its charge kept, either over less than 0.2 eV or, if that minimum is no hop away, by a way no higher than its lowest hop. The film wasn't annealed about it. Only whole, neutral N₂ was searched. The first starts lay within about 3.5 Å of the chosen O, and were followed wherever they relaxed to. No dispersion correction was added, which would lower a molecule's energy in the film. Its turning and rattling are treated as harmonic vibrations, which is crude in a wide void. A hop moves the defect by over 1.5 Å, or changes which anions are bonded to each other. It keeps its charge all the way, and in r²SCAN has a barrier back of at least 0.15 eV. Ways on which the charge leaves for a band weren't aimed at, and don't count. A hop may only cross the void that it's in, and leaving that can take several times as much, so the lowest doesn't show how mobile it is. It starts beside its cell's widest void, so the barriers to leaving that are probably higher than those between narrower places. A hop's barrier is r²SCAN's highest saddle over the start, with no zero-point energy or correction for images. Where it has several, those within 0.1 eV of that one were tested too, and some lower ones, as where its prefactor is large. Its rate adds the waiting time over any of them that lengthens the wait by a quarter or more in some method. An untested one may still be the slowest. A rate is along that one way, and counts no time in any minimum but the start. A hop's end may fall further. A single hop may be undone, so these aren't the activation energies of diffusion. Climbing-image nudged elastic bands (NEBs) ran towards the likeliest neighbouring minima. A saddle was sought at each hump, and any that converged was relaxed down both sides, until saddles, or NEBs with no hump, joined the two ends, or a few rounds had run. The lowest hops found are given, with each sort of end in turn. Rates are from harmonic transition-state theory with quantum modes and no thermal expansion, times Skodje and Truhlar's tunnelling factor for a parabolic barrier. A prefactor is one saddle's rate divided by exp(−barrier/kT), so it includes the zero-point energy, which the barrier leaves out. Every method's rate has r²SCAN's prefactor, in which any other mode within 15 cm⁻¹ of zero counts as 15. The modes are the whole cell's, at the lower cutoff. Structures and charges are r²SCAN's. A way that was still unjoined after a few rounds of NEBs was dropped, unless those put it under every joined hop, in which case more were run. In, Ga and Zn count as bonded to O, F or N within 2.65, 2.35 and 2.5 Å, and to Cl within 0.35 more. Two anions are bonded within 2.1 Å, or 2.3 with Cl. A metal's count of O leaves out an added O₂. Its bond to O is broken or made if it passes that length by 0.15 Å on both sides.", "film's_making": "The film is modelled by 8 cubic, periodic and stoichiometric cells of 180 atoms, with no surface and no hydrogen of their own. A learned potential cooled each from a melt, at 10 K/ps from 1,900 to 700 K, at no pressure. r²SCAN relaxed the cells to zero pressure, though a cube keeps a shear stress of about 1 GPa, and aged them: it put a vacancy (neutral, and +2) or a proton at each O, or a hydride beside each metal atom, relaxed, undid that and relaxed again, and kept any form that was over 0.04 eV lower with no O–O or metal–metal bond. A wider search can still find lower ones. A sputtered or ALD film isn't made so, and its structure may differ.", "known_errors": "At 14 sites of seven such defects in two compositions, r²SCAN's search was repeated with about twice the starts and paths. Two, of F and Cl in an O's place, found lower starts and hadn't ended. Of the others' 14 lowest barriers, eight stayed within 0.05 eV, and six fell, by 3 to 23%, so a lower hop is often missed. Converged again in cells four times as large, in r²SCAN at the lower cutoff, 13 barriers moved by 0.06 eV (root mean square; 4% of their mean), and one of them by about 20%. Another, which moves 26 atoms, didn't converge there. At the same structures, 94 r²SCAN barriers, none of them O₂'s, differed in VASP by 0.05 eV (root mean square; 4% of their mean), and the oxide ion's by 9%. Against the RPA at the same structures, 131 barriers of F, Cl, N₂ and the oxide ion differed by 8% in r²SCAN, 4% in HSE06, 5% in DD-PBE0 and 14% in HISS (root mean squares, over their mean of 1.3 eV). These defects' prefactors weren't tested, and nor was the harmonic approximation.", "lab_check": "We know of no measured barrier or rate that is surely this defect's, so these values are unchecked.", "cell": {"atoms": "In36 Ga36 O108", "side_Å": 13.16, "film's_density_g/cm³": 6.02}, "site": "cell 8, site 135, an O that was chosen beside its cell's widest void", "charges": [{"charge": "0", "start": {"it_is": "an N₂ molecule", "bonds": ["N–N at 1.096 Å"], "its_anions": [{"atom": "N", "its_metals_(and_how_many_O_each_has)": "none", "Bader_charge_e": -0.1}, {"atom": "N", "its_metals_(and_how_many_O_each_has)": "none", "Bader_charge_e": -0.03}]}, "search": "12 relaxations at neighbouring places, 18 NEBs and 11 saddles, some of which may be the same", "hops": [{"hop": "N₂ moves to another place", "its_move_Å": 3.54, "saddles_on_the_way": 1, "film's_change": {"furthest_move": "N by 4.08 Å", "move_over_0.5_Å": "2 N, 4 O and 2 Ga", "bonds_made": "1 In–O and 1 Ga–O"}, "saddle": {"its_unstable_mode_moves_most": "N", "bonds": ["N–N at 1.104 Å"], "its_anions": [{"atom": "N", "its_metals_(and_how_many_O_each_has)": "none", "Bader_charge_e": -0.1}, {"atom": "N", "its_metals_(and_how_many_O_each_has)": "none", "Bader_charge_e": -0.08}], "atoms_within_3.5_Å_of_the_moving_N_xyz": "N 0.00 0.00 0.00; N 0.74 -0.75 0.32; O -1.61 -1.22 -1.01; O 2.28 1.05 -0.25; Ga 1.71 1.15 1.53; O 0.30 0.57 2.56; Ga -1.76 -2.00 0.72; O -1.83 2.11 0.03; Ga 2.26 -0.12 -1.70; Ga -0.28 -2.04 -2.06; O -0.21 -2.40 1.65; In -2.38 0.60 -1.72; O 1.58 -1.83 -1.82; O -2.52 -0.55 1.61; In -1.69 1.41 2.21; O -0.90 1.52 -2.99", "imaginary_wavenumber_cm⁻¹": 68}, "end": {"it_is": "an N₂ molecule", "bonds": ["N–N at 1.096 Å"], "its_anions": [{"atom": "N", "its_metals_(and_how_many_O_each_has)": "none", "Bader_charge_e": -0.04}, {"atom": "N", "its_metals_(and_how_many_O_each_has)": "Ga at 2.32 Å (4 O)", "Bader_charge_e": -0.11}]}, "end_over_the_start_eV": {"r²SCAN": 1.33, "HSE06": 1.49, "DD-PBE0": 1.54, "HISS": 1.87, "HSE06, relaxed": 1.48}, "barrier_eV": {"r²SCAN": 2.27, "HSE06": 2.36, "DD-PBE0": 2.41, "HISS": 2.69, "HSE06, relaxed": 2.35}, "barrier's_range_across_methods": {"eV": 0.42, "percent_of_their_mean": 17}, "zero-point_change_eV": -0.04, "rates": {"100 °C": {"prefactor_THz": 10.0, "log10_of_the_rate_per_second": {"r²SCAN": -17.6, "HSE06": -18.9, "DD-PBE0": -19.5, "HISS": -23.3, "HSE06, relaxed": -18.8}, "range_in_decades": 5.7}, "250 °C": {"prefactor_THz": 8.0, "log10_of_the_rate_per_second": {"r²SCAN": -9.0, "HSE06": -9.8, "DD-PBE0": -10.3, "HISS": -13.0, "HSE06, relaxed": -9.8}, "range_in_decades": 4.1}, "400 °C": {"prefactor_THz": 7.2, "log10_of_the_rate_per_second": {"r²SCAN": -4.1, "HSE06": -4.8, "DD-PBE0": -5.2, "HISS": -7.3, "HSE06, relaxed": -4.8}, "range_in_decades": 3.2}}}], "barriers_of_the_other_hops_that_were_found,_in_r²SCAN_at_the_lower_cutoff_eV": [2.75, 2.91, 3.06, 3.69], "notes": ["r²SCAN's search also met a minimum 0.25 eV under the start, with the defect 5.5 Å away and 4 of the atoms moved by over 0.5 Å."]}], "note_on_the_runs": "A run of rough relaxations has up to four, with the time of all and the steps of the longest.", "run_times": ["rough r²SCAN relaxations of a search, in our DFT code, 3 runs (182 atoms): 987 to 1,711 s each on 4 vCPUs (AMD EPYC, Intel Xeon).", "rough r²SCAN bands, with their saddles and descents, in our DFT code, 18 runs (182 atoms): 724 to 5,117 s each on 4 vCPUs (AMD EPYC, Intel Xeon).", "r²SCAN saddle search and single point, in our DFT code (182 atoms): 729 s on 8 vCPUs (Intel Xeon).", "single points in HSE06, DD-PBE0, HISS, with the search for lower states, in our DFT code, 2 runs (182 atoms): 782 to 892 s each on 16 vCPUs (AMD EPYC).", "HSE06 saddle search and single point, in our DFT code (182 atoms): 1,034 s on 16 vCPUs (AMD EPYC).", "r²SCAN relaxation and single point, in our DFT code (182 atoms): 305 s on 8 vCPUs (Intel Xeon).", "HSE06 relaxation and single point, in our DFT code (182 atoms): 587 s on 16 vCPUs (AMD EPYC).", "the whole cell's rough r²SCAN force constants, by finite differences, in our DFT code, 2 runs (182 atoms): 227 to 244 s each on one H100."]}